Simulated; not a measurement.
{"formula": "Y5Ge2B8", "space_group": "P4/mbm", "property": "Bader charges", "method": {"name": "r²SCAN, with Bader's analysis of the density", "program": "our DFT code", "known_error": "In our tests on over 100 crystals, our DFT code's and VASP's mean charges of an element differed by 0.01 e in the median, and by about 0.3 e at most, in perchlorates, where our DFT code's match a calculation with all the electrons."}, "notes": ["Sites are numbered by element in the order of the structure's list, and are given only where an element's atoms differ by 0.05 e or more.", "A Bader charge is not an oxidation state: in a salt it's usually smaller, and in an alloy it also counts how the atoms share the space.", "Our own script averages the atoms' charges, and gives any maximum of the density on a bond between two like atoms of a non-metal or metalloid to those atoms.", "Electrons between the atoms, as in an electride, count as an atom's unless the density has a maximum there."], "values": {"mean_charges_e": {"Y": 1.67, "Ge": -1.64, "B": -0.63}, "charges_of_unlike_sites_e": {"Y1": 1.6, "Y2": 1.69, "B1": -0.89, "B2": -0.54, "B3": -0.55}, "mean_basin_volumes_Å3": {"Y": 14.8, "Ge": 28.6, "B": 10.4}}, "structure": {"cell": {"a": 7.255, "c": 8.159}, "sites": [["Y", "2a", 0, 0, 0], ["Y", "8k", 0.1808, 0.6808, 0.2787], ["Ge", "4g", 0.3807, 0.8807, 0], ["B", "4e", 0, 0, 0.3394], ["B", "4h", 0.4086, 0.9086, 0.5], ["B", "8j", 0.0395, 0.1715, 0.5]], "relaxed_in": "r²SCAN", "starting_structure": "a guess, made by putting other elements into another crystal's structure, and relaxing or resizing it with learned potentials"}, "ground_state": {"method": "r²SCAN", "program": "our DFT code", "energy_above_hull_meV_per_atom": 0, "magnetic_order": "none"}, "run_times": {"this_property": ["Our DFT code, r²SCAN single point with Bader charges (30 atoms, 200 k-points): 21 s on 16 vCPUs (AMD EPYC)."]}}